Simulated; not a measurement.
{"property": "nucleation of a metal on a surface: a small cluster, flat against heaped", "metal": "Ta", "atoms": 2, "substrate": "bare MgO(100)", "series": ["Ta clusters on bare MgO(100), by the number of atoms", "Clusters of 2 atoms on bare MgO(100), by the metal", "Clusters of 2 Ta atoms, by the substrate"], "slab": "The slab was cut from the bulk crystal, with 3 planes, of which the lowest is held. Its back is bare and relaxed. Its cell has 96 atoms.", "method": "Plane-wave PAW DFT, with a dipole correction, a 2×2 k-mesh shifted off Γ and 0.03 eV of Gaussian smearing, from which the energies are extrapolated to none. r²SCAN+rVV10 (cutoff 570 eV) chose the structures. PBEsol (510 eV) and rev-vdW-DF2 (510 eV) relaxed those again wherever they give a value, with no wider search. All are on r²SCAN+rVV10's lattice. HSE06+D3(BJ) (510 eV) gives single points on r²SCAN+rVV10's structures. In the DFT code each final energy had a search for lower electronic states with collinear spins, which doesn't try every magnetic order. There is no spin–orbit, zero-point or thermal term, and no vibrations were calculated. The free atom is in each method's lowest state, which needn't be the real atom's.", "search": "The learned potentials PET-MAD-S v1.6.0 and PET-OMat-S v1.0.0 (with D3) and a third one relaxed 350 random, grown and altered starts, and any that split or came within 4.3 Å of its periodic image was dropped. r²SCAN+rVV10 at 450 eV on a 1×1 k-mesh shifted off Γ began to relax 6 of their low structures, and went on with 1, of which 1 had the full settings. A potential also chose some of the relaxations' steps, but every structure here ends on DFT's own forces (at most 0.06 eV/Å, or 0.08 in the other relaxed methods).", "definitions": "A cluster is heaped if an atom sits on top of others, or stands over 1.2 Å above one and clearly further from the slab, so an upright one counts. Any other is called flat, and can be tilted, puckered or even three-dimensional. Either may be a saddle. One under which a bond of the slab has parted counts apart, as reacted. Reactions, alloying and defects weren't searched for. But for their difference, the energies are of the lower of flat and heaped, and a positive binding is a gain.", "known_errors": "This method missed our own marks against measurements. In r²SCAN+rVV10, dimers' binding on metals had a median error of 47% (0.09 eV; always guessing the measured median gives 34%), too strong in 6 of 14, with the right sign in 10 of 11 changes over 0.1 eV. Lone atoms' binding, nearly all on metals, had a median error of 26% (0.53 eV; always guessing the measured median gives 15%), too strong in 21 of 26, with the right sign in 48 of 62 changes over 0.1 eV. Whether the flat cluster of six is the lower gave the observed wetting in 50 of 59 pairs, and wrongly said 'wets' in 9 and 'does not wet' in 0, while guessing that metals alone are wetted gets 50. No nitride, silica or passivated face was among these. A search of twice the effort from another seed, on 25 random pairs of this sort, ended over 0.1 eV lower for 8 of 129 structures and as much higher for 1 (by at most 1.2 eV, or 11% of that one's binding against free atoms). It found 6 forms that the first hadn't, and missed 3. With a denser mesh (and a metal one layer thicker) or a wider sheet, the binding per atom of 12 clusters of four against free atoms moved by at most 0.09 eV (2%). Heaped less flat moved by at most 0.11 eV (10% of its mean size), but for one case whose new search missed the lowest heap, by 2.0 eV.", "energies_eV": {"binding per atom, against lone adatoms": {"r²SCAN+rVV10": 1.89, "PBEsol": 2.26, "rev-vdW-DF2": 2.06, "HSE06+D3(BJ)": 1.74}, "binding of the last atom, against a lone adatom": {"r²SCAN+rVV10": 3.78, "PBEsol": 4.53, "rev-vdW-DF2": 4.13, "HSE06+D3(BJ)": 3.47}, "energy per atom over the bulk metal": {"r²SCAN+rVV10": 4.47, "PBEsol": 4.46, "rev-vdW-DF2": 4.29}, "binding per atom, against free atoms": {"r²SCAN+rVV10": 3.84, "PBEsol": 4.47, "rev-vdW-DF2": 3.97, "HSE06+D3(BJ)": 3.85}}, "agreement_on_the_sign": {"binding per atom, against lone adatoms": "all 4 methods agree"}, "forms_not_found": {"heaped": "Of the heaped structures that r²SCAN+rVV10 followed, 1 became flat."}, "structures_in_r²SCAN+rVV10": {"surface_cell_ang": [[11.87, 0.0], [0.0, 11.87]], "flat": {"shape": "a line", "raised_atoms": 0, "distances_between_neighbours_ang": [2.33], "each_atom's_nearest_in_the_slab_ang": ["O 2.02", "O 2.02"], "heights_over_the_clean_slab's_highest_atom_but_H_ang": [2.12, 2.12], "largest_move_of_a_slab_atom_but_H_ang": 0.2, "bader_charge_e": -0.15, "atoms'_Hirshfeld_moments_muB": [0.0, 0.0], "moment_of_the_cell_muB": 0.0, "highest_filled_and_lowest_empty_level_on_the_mesh_from_the_vacuum_eV": [-3.54, -2.5], "binding_within_the_cluster_lifted_off_and_frozen_eV": 3.89, "binding_of_that_frozen_cluster_to_the_slab_eV": 3.78, "distance_to_its_periodic_image_ang": 9.5, "atoms_from_its_middle_ang": ["Ta -0.01 -1.17 0.00", "Ta 0.01 1.17 0.00"], "nearest_slab_atoms_ang": ["O 0.00 -1.51 -1.98", "O 0.00 1.51 -1.99", "Mg -1.67 0.00 -2.09", "Mg 1.67 0.00 -2.09", "Mg -1.54 -3.04 -2.12", "Mg 1.54 3.04 -2.12", "Mg 1.54 -3.04 -2.13", "Mg -1.54 3.04 -2.13"]}}, "states_in_HSE06+D3(BJ)": {"flat": {"moment_of_the_cell_muB": 0.0, "highest_filled_and_lowest_empty_level_on_the_mesh_from_the_vacuum_eV": [-3.54, -2.17]}, "clean slab": {"band_edges_from_the_vacuum_on_a_2x2_mesh_through_Gamma_eV": [-6.11, -1.22]}}, "lone_adatom": {"binding_against_the_free_atom_eV": {"r²SCAN+rVV10": 1.95, "PBEsol": 2.21, "rev-vdW-DF2": 1.9, "HSE06+D3(BJ)": 2.11}, "in_r²SCAN+rVV10": {"each_atom's_nearest_in_the_slab_ang": ["O 1.97"], "heights_over_the_clean_slab's_highest_atom_but_H_ang": [2.18], "largest_move_of_a_slab_atom_but_H_ang": 0.21, "bader_charge_e": -0.09, "atoms'_Hirshfeld_moments_muB": [2.7], "moment_of_the_cell_muB": 3.0, "highest_filled_and_lowest_empty_level_on_the_mesh_from_the_vacuum_eV": [-3.09, -2.08]}}, "free_atom's_unpaired_electrons": {"r²SCAN+rVV10": 3.0, "PBEsol": 3.0, "rev-vdW-DF2": 3.0, "HSE06+D3(BJ)": 3.0}, "bulk_metal_cohesive_energy_eV": {"r²SCAN+rVV10": 8.3, "PBEsol": 8.93, "rev-vdW-DF2": 8.26}, "clean_slab_in_r²SCAN+rVV10": {"band_edges_from_the_vacuum_on_a_2x2_mesh_through_Gamma_eV": [-5.46, -1.36]}, "run_times": ["relaxations with a learned potential, and not DFT, 4 runs (97 to 98 atoms): 1 to 18 s each on one shared H100.", "search for a cluster's structures on the learned potential PET-MAD-S v1.6.0, 2 runs (97 to 98 atoms): 210 to 397 s each on 8 vCPUs (AMD EPYC).", "search for a cluster's structures on the learned potential PET-OMat-S v1.0.0, 2 runs (97 to 98 atoms): 167 to 422 s each on 8 vCPUs (AMD EPYC).", "r²SCAN+rVV10 points of a first look at a cluster, in the DFT code, 4 runs (97 to 98 atoms): 415 to 789 s each on 8 vCPUs (AMD EPYC, Intel Xeon).", "r²SCAN+rVV10 points of a first look at a cluster (first steps chosen on PET-MAD-S v1.6.0, corrected to them), in the DFT code, 2 runs (97 to 98 atoms): 294 to 764 s each on 8 vCPUs (AMD EPYC, Intel Xeon).", "r²SCAN+rVV10 points of a first look at a cluster (first steps chosen on PET-OMat-S v1.0.0, corrected to them), in the DFT code, 4 runs (97 to 98 atoms): 189 to 780 s each on 8 vCPUs (AMD EPYC, Intel Xeon).", "r²SCAN+rVV10 points that relax a cluster (first steps chosen on PET-MAD-S v1.6.0, corrected to them), in the DFT code, 2 runs (97 to 98 atoms): 136 to 266 s each on 8 vCPUs (AMD EPYC).", "r²SCAN+rVV10 points that relax a cluster, with the search for lower states (first steps chosen on PET-MAD-S v1.6.0, corrected to them), in the DFT code (98 atoms): 2,680 s on 16 vCPUs (Intel Xeon 6975P-C).", "PBEsol points that relax a cluster, with the search for lower states (first steps chosen on PET-MAD-S v1.6.0, corrected to them), in the DFT code (98 atoms): 298 s on 16 vCPUs (AMD EPYC).", "rev-vdW-DF2 points that relax a cluster, with the search for lower states (first steps chosen on PET-MAD-S v1.6.0, corrected to them), in the DFT code (98 atoms): 229 s on 16 vCPUs (AMD EPYC).", "HSE06+D3(BJ) single point of a cluster on its slab, with the search for lower states, in the DFT code (98 atoms): 5,877 s on 32 vCPUs (Intel Xeon).", "r²SCAN+rVV10 single points of a cluster lifted off its slab, with the search for lower states, in the DFT code (2 atoms): 262 s on 8 vCPUs (Intel Xeon).", "r²SCAN+rVV10 relaxation of a clean slab (96 atoms): 110 s on 16 vCPUs (AMD EPYC).", "test of whether clusters break a slab's bonds, on the learned potential PET-MAD-S v1.6.0 (100 atoms): 158 s on 4 vCPUs (AMD EPYC).", "test of whether clusters break a slab's bonds, on the learned potential PET-OMat-S v1.0.0 (100 atoms): 129 s on 4 vCPUs (AMD EPYC).", "drawing of a cluster's random starts, 14 runs (97 to 102 atoms): 1 to 3 s each on 4 vCPUs (AMD EPYC).", "r²SCAN+rVV10 points that relax a cluster (first steps chosen on PET-OMat-S v1.0.0, corrected to them), in the DFT code (97 atoms): 240 s on 8 vCPUs (AMD EPYC).", "r²SCAN+rVV10 points that relax a cluster, with the search for lower states (first steps chosen on PET-OMat-S v1.0.0, corrected to them), in the DFT code (97 atoms): 822 s on 16 vCPUs (AMD EPYC).", "PBEsol relaxation of a clean slab, 2 runs (96 atoms): 14 to 66 s each on 16 vCPUs (AMD EPYC).", "PBEsol points that relax a cluster, with the search for lower states (first steps chosen on PET-OMat-S v1.0.0, corrected to them), in the DFT code (97 atoms): 981 s on 16 vCPUs (Intel Xeon).", "rev-vdW-DF2 relaxation of a clean slab, 2 runs (96 atoms): 28 to 109 s each on 16 vCPUs (AMD EPYC).", "rev-vdW-DF2 points that relax a cluster, with the search for lower states (first steps chosen on PET-OMat-S v1.0.0, corrected to them), in the DFT code (97 atoms): 374 s on 16 vCPUs (AMD EPYC).", "HSE06+D3(BJ) single point of a cluster on its slab, with the search for lower states, in the DFT code (97 atoms): 145 s on one H200.", "r²SCAN+rVV10 single point of a clean slab, with the search for lower states, in the DFT code (96 atoms): 92 s on 16 vCPUs (AMD EPYC).", "r²SCAN+rVV10 states of a free atom in the DFT code (1 atoms): 64 s on 8 vCPUs (AMD EPYC).", "r²SCAN+rVV10 relaxation of a bulk metal in the DFT code (1 atoms): 18 s on 8 vCPUs (AMD EPYC).", "r²SCAN+rVV10 single point of a clean slab, for its band edges, in the DFT code (96 atoms): 9 s on one H200.", "PBEsol single point of a clean slab, with the search for lower states, in the DFT code (96 atoms): 52 s on 16 vCPUs (AMD EPYC).", "PBEsol states of a free atom in the DFT code (1 atoms): 22 s on 8 vCPUs (AMD EPYC).", "PBEsol relaxation of a bulk metal in the DFT code (1 atoms): 12 s on 8 vCPUs (AMD EPYC).", "rev-vdW-DF2 single point of a clean slab, with the search for lower states, in the DFT code (96 atoms): 68 s on 16 vCPUs (AMD EPYC).", "rev-vdW-DF2 states of a free atom in the DFT code (1 atoms): 44 s on 8 vCPUs (AMD EPYC).", "rev-vdW-DF2 relaxation of a bulk metal in the DFT code (1 atoms): 13 s on 8 vCPUs (AMD EPYC).", "HSE06+D3(BJ) single point of a clean slab, with the search for lower states, in the DFT code (96 atoms): 44 s on one H200.", "HSE06+D3(BJ) states of a free atom in the DFT code (1 atoms): 63 s on 8 vCPUs (AMD EPYC).", "HSE06+D3(BJ) single point of a clean slab, for its band edges, in the DFT code (96 atoms): 10 s on one H100."]}